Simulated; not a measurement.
{"material": "P2₁/m HfS₃(001) on Fd-3m Bi₂Sn₂O₇(110)", "family": "junctions of semiconductors and insulators", "design": {"substrate": "Bi2Sn2O7", "film": "HfS3", "fit": 1}, "method": "One abrupt interface between two stoichiometric slabs in vacuum, at 0 K, with the film strained to the substrate. Indices are on the axes of each space group's standard setting. Each crystal was relaxed beforehand in r²SCAN+rVV10 in VASP. The learned potential PET-MAD ranked its faces and endings, and with D3 chose the arrangement, and but for magnetic metals and some other magnets set the film's thinning and inner displacements and each slab's far face, which DFT holds as they are. r²SCAN+rVV10 in our DFT code (PAW, 480 eV, dipole correction) relaxed up to 6 Å on each side of the interface, and the same atoms of each slab alone, for up to three pairs of endings. The values are those of the pair with the highest work of separation less the cost of its two cuts, which is the potential's less what the bare slabs gain in DFT. Band edges are those of the unstrained bulk crystals in HSE06, plus any spin–orbit shift, lined up by the atoms' potentials in each slab's middle, and followed to the interface along any field there. The spin–orbit shifts of Bi₂Sn₂O₇ are HSE06's own, on that build. They're how far the whole zone's edges move, against the mean potential, when the coupling is turned on. The spin–orbit shifts of HfS₃ are from r²SCAN in VASP. For HfS₃, VASP's first run ended with a residual of over 0.02 in its density, so the shifts are a second's, which left the kinetic energy's density unmixed.", "check_against_measurements": {"summary": "The valence offsets were compared with published measurements on 103 pairs, whatever face was measured, and the conduction offsets on 40, many of them derived from measured gaps. They were 0.91 and 0.93 eV off (root mean square). Half of the valence offsets were within 0.38 eV, but 19 missed by over 1 eV, and the worst by 3.9 eV. Sorted afterwards, those with a face that is said to be made neutral by a partly filled plane, or with a warning of a field, did no better than predicting no change, and those with a gap of over 6 eV were about 1.2 eV off. The work and the dipole are unchecked. About a fifth of the library was added after this comparison: most of its magnets, ordered alloys and semimetals, every crystal of over 24 atoms, and those with Pr, Nd or a noble gas.", "properties": {"valence offset": {"bar": "missed, with a mean error in a change of 0.92 eV, against a bar of 0.35 and 1.76 for predicting no change", "least_change_taken_as_resolved": "0.95 eV"}, "conduction offset": {"bar": "missed, with a mean error in a change of 0.70 eV, against a bar of 0.35 and 1.42 for predicting no change", "least_change_taken_as_resolved": "0.95 eV"}}}, "known_limit": "Our DFT code often warns that a k-mesh, which is shifted off Γ, lacks the crystal's symmetry. For 107 bulk crystals with that warning, the HSE06 gaps were within 0.1 eV of VASP's. Its effect on the slabs is untested.", "warnings": ["Nothing tests how far the two crystals would react in time, or whether this interface could be grown. Other faces, endings or oxygen contents can give very different values."], "caution": "Some of these results are doubtful; see the notes after them.", "substrate": {"formula": "Bi2Sn2O7", "space_group": "Fd-3m", "lattice_lengths_A": [10.61, 10.61, 10.61], "face": "(110)", "cells_in_the_ending": 1, "outer_planes_before_relaxing": "O₂, BiSn at 0.3 Å, O₂ at 0.7 Å, Bi₂Sn₂O₆ at 2.2 Å (the cut goes through a plane of O₄, and leaves it partly filled, with O₂)", "on_the_relaxed_bare_face": "each element's outermost atom lies at a depth of 0.0 Å for O, 0.4 Å for Bi and 0.6 Å for Sn", "hse06_gap_eV": 3.37, "r2scan_rvv10_gap_without_spin_orbit_coupling_eV": 3.09, "spin_orbit_coupling_included": true, "bare_ionisation_energy_eV": 7.21, "bare_electron_affinity_eV": 3.84}, "film": {"formula": "HfS3", "space_group": "P2_1/m", "lattice_lengths_A": [5.096, 3.591, 8.996], "face": "(001)", "cells_in_the_ending": 1, "outer_planes_before_relaxing": "S₂, Hf at 1.6 Å, S at 2.5 Å", "on_the_relaxed_bare_face": "each element's outermost atom lies at a depth of 0.0 Å for S and 1.5 Å for Hf", "note": "The lattice lengths are the unstrained crystal's, and the bare levels the strained film's.", "hse06_gap_eV": 1.93, "r2scan_rvv10_gap_without_spin_orbit_coupling_eV": 1.41, "spin_orbit_coupling_included": true, "bare_ionisation_energy_eV": 6.68, "bare_electron_affinity_eV": 4.76}, "fit": "4 cells of HfS₃(001) on 1 of Bi₂Sn₂O₇(110), with [010] along [1-10], in 79.6 Å² and 206 atoms; the film is strained by +4.5% and +4.1% in the plane and −2.4% along its normal", "values": {"valence_offset_eV": -0.08, "conduction_offset_eV": -1.52, "work_of_separation_J_per_m2": 0.24, "shortest_distance_across_A": 2.97, "interface_dipole_eV": -0.61, "alignment": "between types I and II, as the two valence edges are nearly level"}, "standard_errors": {}, "definitions": {"valence_offset_eV": "The film's valence edge less the substrate's.", "conduction_offset_eV": "The film's conduction edge less the substrate's.", "work_of_separation_J_per_m2": "The energy to part the interface into two relaxed slabs, with the film still strained.", "shortest_distance_across_A": "The shortest distance between an atom of the substrate and one of the film.", "interface_dipole_eV": "How far joining raises the film's levels against the substrate's, from where a common vacuum level puts them."}, "search": ["the learned potential PET-MAD, with D3's dispersion, relaxed 32 placings, and has a work of separation of 0.23 J/m² for this one", "Bi₂Sn₂O₇ ends, before relaxing and in one cell of its face, in O₂, BiSn at 0.3 Å, O₂ at 0.7 Å, Bi₂Sn₂O₆ at 2.2 Å (the cut goes through a plane of O₄, and leaves it partly filled, with O₂)", "HfS₃ ends, before relaxing and in one cell of its face, in S₂, Hf at 1.6 Å, S at 2.5 Å"], "other_endings": [], "bonding": "shortest distance across 2.97 Å (S–Sn, the film's atom first); contacts within 1.17 times their covalent radii and 0.7 Å of both atoms' shortest: none", "structure": {"cell_A": [[7.503, 0.0, 0.0], [0.0, 10.61, 0.0], [0.0, 0.0, 60.48]], "symbols": "O O Bi Sn O O Bi Bi Sn Sn O O O O O O O O O O Bi Bi Sn Sn O O O O Bi Bi Sn Sn O O O O O O O O O O Bi Bi Sn Sn O O O O Bi Bi Sn Sn O O O O O O O O O O Bi Bi Sn Sn O O O O Bi Bi Sn Sn O O O O O O O O O O Bi Bi Sn Sn O O O O Bi Bi Sn Sn O O O O O O O O Bi Sn O O S S Hf S S Hf S S S S Hf S S Hf S S S S Hf S S Hf S S S S Hf S S Hf S S S S Hf S S Hf S S S S Hf S S Hf S S S S Hf S S Hf S S S S Hf S S Hf S S S S Hf S S Hf S S S S Hf S S Hf S S S S Hf S S Hf S S S S Hf S S Hf S S", "substrate_atoms": 110, "positions_from_the_learned_potential_A": [[5.67, 8.4, 7.69], [1.16, 7.92, 7.62], [3.98, 9.72, 8.01], [7.35, 9.35, 8.18], [1.33, 0.12, 8.37], [5.92, 0.25, 8.44], [1.62, 6.99, 9.45], [5.4, 6.33, 10.12], [1.73, 1.24, 9.98], [5.66, 1.37, 10.09], [3.43, 8.52, 9.68], [7.38, 5.56, 10.04], [7.47, 2.26, 10.0], [3.71, 0.93, 9.57], [0.13, 8.5, 10.01], [4.08, 4.67, 9.9], [1.6, 10.59, 11.55], [2.17, 2.69, 11.37], [5.25, 2.57, 11.62], [5.96, 10.57, 11.48], [0.25, 4.08, 11.71], [3.64, 9.12, 11.91], [7.49, 9.26, 11.89], [3.76, 3.96, 11.78], [5.96, 7.95, 12.2], [5.23, 5.38, 12.16], [2.2, 5.23, 12.23], [1.6, 8.02, 12.24], [5.63, 1.33, 13.72], [1.88, 1.33, 13.72], [5.63, 6.63, 13.72], [1.88, 6.63, 13.72], [0.0, 2.65, 13.72], [3.75, 0.0, 13.72], [3.75, 7.49, 13.72], [0.0, 5.77, 13.72], [3.75, 3.12, 13.72], [0.0, 10.15, 13.72], [5.3, 5.31, 15.27], [5.95, 7.96, 15.27], [1.55, 7.96, 15.27], [2.2, 5.31, 15.27], [3.75, 9.28, 15.6], [0.0, 3.98, 15.6], [3.75, 3.98, 15.6], [0.0, 9.28, 15.6], [2.2, 2.65, 15.92], [1.55, 0.0, 15.92], [5.95, 0.0, 15.92], [5.3, 2.65, 15.92], [1.88, 6.63, 17.47], [5.63, 6.63, 17.47], [1.88, 1.33, 17.47], [5.63, 1.33, 17.47], [3.75, 7.96, 17.47], [0.0, 5.31, 17.47], [0.0, 2.19, 17.47], [3.75, 0.46, 17.47], [0.0, 8.42, 17.47], [3.75, 4.84, 17.47], [1.55, 0.0, 19.02], [2.2, 2.65, 19.02], [5.3, 2.65, 19.02], [5.95, 0.0, 19.02], [0.0, 3.98, 19.35], [3.75, 9.28, 19.35], [0.0, 9.28, 19.35], [3.75, 3.98, 19.35], [5.95, 7.96, 19.68], [5.3, 5.31, 19.68], [2.2, 5.31, 19.68], [1.55, 7.96, 19.68], [5.44, 1.59, 21.3], [1.67, 1.15, 21.14], [5.67, 6.62, 21.21], [1.86, 6.6, 21.22], [7.36, 2.64, 21.24], [3.55, 10.51, 21.24], [3.76, 7.46, 21.24], [0.01, 5.76, 21.17], [3.85, 3.24, 21.3], [0.13, 10.13, 21.22], [5.26, 5.42, 22.81], [6.01, 7.98, 22.7], [1.61, 8.03, 22.69], [2.18, 5.25, 22.75], [3.65, 9.07, 22.96], [0.28, 4.04, 23.37], [3.77, 4.06, 23.27], [0.02, 9.28, 23.08], [2.2, 2.83, 23.81], [1.57, 0.04, 23.4], [5.98, 10.56, 23.48], [5.23, 2.61, 23.43], [1.68, 6.96, 25.54], [5.47, 6.43, 24.85], [1.76, 1.24, 25.01], [5.69, 1.32, 24.89], [3.43, 8.39, 25.2], [7.4, 5.49, 24.98], [7.48, 2.25, 25.01], [3.74, 0.87, 25.35], [0.19, 8.5, 24.97], [4.08, 4.85, 25.12], [1.38, 0.11, 26.61], [5.96, 0.21, 26.55], [4.01, 9.63, 26.86], [7.4, 9.34, 26.84], [5.7, 8.29, 27.12], [1.26, 7.93, 27.36], [5.32, 6.46, 52.85], [5.33, 9.69, 52.86], [7.2, 0.12, 51.35], [7.2, 8.07, 50.48], [5.33, 0.11, 49.54], [5.33, 8.07, 48.68], [7.2, 9.11, 47.18], [7.21, 7.03, 47.17], [5.32, 10.54, 44.16], [5.33, 8.47, 44.16], [7.2, 9.5, 42.66], [7.2, 6.85, 41.78], [5.33, 9.5, 40.85], [5.33, 6.84, 39.98], [7.2, 7.88, 38.48], [7.21, 0.5, 38.46], [5.32, 9.32, 35.45], [5.33, 7.24, 35.46], [7.2, 8.27, 33.95], [7.2, 0.31, 33.1], [5.34, 8.29, 32.15], [5.33, 0.33, 31.31], [7.18, 6.7, 29.82], [7.23, 9.93, 29.7], [5.32, 1.16, 52.85], [5.33, 4.39, 52.86], [7.2, 5.42, 51.35], [7.2, 2.77, 50.48], [5.33, 5.42, 49.54], [5.33, 2.76, 48.68], [7.2, 3.81, 47.18], [7.21, 1.73, 47.17], [5.32, 5.24, 44.16], [5.33, 3.16, 44.16], [7.2, 4.2, 42.66], [7.2, 1.54, 41.78], [5.33, 4.19, 40.85], [5.33, 1.54, 39.98], [7.2, 2.58, 38.48], [7.21, 5.81, 38.46], [5.32, 4.01, 35.45], [5.33, 1.93, 35.46], [7.2, 2.97, 33.95], [7.2, 5.61, 33.08], [5.33, 2.96, 32.14], [5.32, 5.63, 31.26], [7.2, 1.39, 29.82], [7.21, 4.62, 29.73], [1.57, 6.46, 52.85], [1.58, 9.69, 52.86], [3.45, 0.12, 51.35], [3.45, 8.07, 50.48], [1.58, 0.11, 49.54], [1.58, 8.07, 48.68], [3.45, 9.11, 47.18], [3.46, 7.03, 47.17], [1.57, 10.54, 44.16], [1.58, 8.47, 44.16], [3.45, 9.5, 42.66], [3.45, 6.85, 41.78], [1.58, 9.5, 40.85], [1.58, 6.84, 39.98], [3.45, 7.88, 38.48], [3.46, 0.5, 38.46], [1.57, 9.32, 35.45], [1.58, 7.24, 35.46], [3.45, 8.27, 33.95], [3.46, 0.34, 33.1], [1.57, 8.29, 32.15], [1.57, 0.34, 31.32], [3.44, 6.66, 29.75], [3.44, 9.83, 29.93], [1.57, 1.16, 52.85], [1.58, 4.39, 52.86], [3.45, 5.42, 51.35], [3.45, 2.77, 50.48], [1.58, 5.42, 49.54], [1.58, 2.76, 48.68], [3.45, 3.81, 47.18], [3.46, 1.73, 47.17], [1.57, 5.24, 44.16], [1.58, 3.16, 44.16], [3.45, 4.2, 42.66], [3.45, 1.54, 41.78], [1.58, 4.19, 40.85], [1.58, 1.54, 39.98], [3.45, 2.58, 38.48], [3.46, 5.81, 38.46], [1.57, 4.01, 35.45], [1.58, 1.93, 35.46], [3.45, 2.97, 33.95], [3.45, 5.63, 33.07], [1.58, 2.97, 32.14], [1.56, 5.64, 31.26], [3.45, 1.29, 29.75], [3.45, 4.58, 29.77]], "relaxed_positions_A": [[5.67, 8.4, 7.69], [1.16, 7.92, 7.62], [3.98, 9.72, 8.01], [7.35, 9.35, 8.18], [1.33, 0.12, 8.37], [5.92, 0.25, 8.44], [1.62, 6.99, 9.45], [5.4, 6.33, 10.12], [1.73, 1.24, 9.98], [5.66, 1.37, 10.09], [3.43, 8.52, 9.68], [7.38, 5.56, 10.04], [7.47, 2.26, 10.0], [3.71, 0.93, 9.57], [0.13, 8.5, 10.01], [4.08, 4.67, 9.9], [1.6, 10.59, 11.55], [2.17, 2.69, 11.37], [5.25, 2.57, 11.62], [5.96, 10.57, 11.48], [0.25, 4.08, 11.71], [3.64, 9.12, 11.91], [7.49, 9.26, 11.89], [3.76, 3.96, 11.78], [5.96, 7.95, 12.2], [5.23, 5.38, 12.16], [2.2, 5.23, 12.23], [1.6, 8.02, 12.24], [5.63, 1.33, 13.72], [1.88, 1.33, 13.72], [5.63, 6.63, 13.72], [1.88, 6.63, 13.72], [0.0, 2.65, 13.72], [3.75, 0.0, 13.72], [3.75, 7.49, 13.72], [0.0, 5.77, 13.72], [3.75, 3.12, 13.72], [0.0, 10.15, 13.72], [5.3, 5.31, 15.27], [5.95, 7.96, 15.27], [1.55, 7.96, 15.27], [2.2, 5.31, 15.27], [3.75, 9.28, 15.6], [0.0, 3.98, 15.6], [3.75, 3.98, 15.6], [0.0, 9.28, 15.6], [2.2, 2.65, 15.92], [1.55, 0.0, 15.92], [5.95, 0.0, 15.92], [5.3, 2.65, 15.92], [1.88, 6.63, 17.47], [5.63, 6.63, 17.47], [1.88, 1.33, 17.47], [5.63, 1.33, 17.47], [3.75, 7.96, 17.47], [0.0, 5.31, 17.47], [0.0, 2.19, 17.47], [3.75, 0.46, 17.47], [0.0, 8.42, 17.47], [3.75, 4.84, 17.47], [1.55, 0.0, 19.02], [2.2, 2.65, 19.02], [5.3, 2.65, 19.02], [5.95, 0.0, 19.02], [0.0, 3.98, 19.35], [3.75, 9.28, 19.35], [0.0, 9.28, 19.35], [3.75, 3.98, 19.35], [5.95, 7.96, 19.68], [5.3, 5.31, 19.68], [2.2, 5.31, 19.68], [1.55, 7.96, 19.68], [5.44, 1.6, 21.29], [1.68, 1.15, 21.14], [5.67, 6.61, 21.2], [1.86, 6.6, 21.22], [7.37, 2.63, 21.24], [3.57, 10.52, 21.25], [3.76, 7.45, 21.24], [0.01, 5.77, 21.17], [3.85, 3.23, 21.3], [0.13, 10.14, 21.21], [5.25, 5.43, 22.81], [6.01, 8.0, 22.67], [1.61, 8.02, 22.69], [2.19, 5.24, 22.74], [3.69, 9.06, 22.95], [0.28, 4.03, 23.36], [3.77, 4.06, 23.27], [0.02, 9.28, 23.07], [2.2, 2.85, 23.84], [1.56, 0.05, 23.4], [5.97, 10.55, 23.48], [5.21, 2.6, 23.43], [1.69, 6.95, 25.49], [5.49, 6.42, 24.85], [1.76, 1.24, 25.01], [5.68, 1.31, 24.89], [3.46, 8.38, 25.2], [7.41, 5.46, 25.0], [7.47, 2.23, 24.99], [3.74, 0.86, 25.36], [0.19, 8.49, 24.95], [4.07, 4.85, 25.11], [1.37, 0.09, 26.59], [5.96, 0.18, 26.53], [4.02, 9.6, 26.85], [7.41, 9.31, 26.81], [5.72, 8.26, 27.13], [1.27, 7.9, 27.32], [5.31, 6.48, 52.86], [5.32, 9.71, 52.87], [7.19, 0.14, 51.36], [7.19, 8.1, 50.49], [5.32, 0.14, 49.56], [5.32, 8.09, 48.69], [7.19, 9.13, 47.19], [7.2, 7.06, 47.18], [5.31, 10.57, 44.17], [5.32, 8.49, 44.17], [7.19, 9.52, 42.67], [7.19, 6.87, 41.79], [5.32, 9.52, 40.86], [5.32, 6.86, 39.99], [7.19, 7.91, 38.49], [7.2, 0.52, 38.47], [5.31, 9.34, 35.47], [5.32, 7.26, 35.47], [7.19, 8.3, 33.96], [7.19, 0.33, 33.1], [5.32, 8.3, 32.16], [5.32, 0.35, 31.31], [7.17, 6.72, 29.82], [7.22, 9.95, 29.71], [5.31, 1.18, 52.86], [5.32, 4.41, 52.87], [7.19, 5.45, 51.36], [7.19, 2.79, 50.49], [5.32, 5.44, 49.56], [5.32, 2.79, 48.69], [7.19, 3.83, 47.19], [7.2, 1.75, 47.18], [5.31, 5.26, 44.17], [5.32, 3.18, 44.17], [7.19, 4.22, 42.67], [7.19, 1.56, 41.79], [5.32, 4.22, 40.86], [5.32, 1.56, 39.99], [7.19, 2.6, 38.49], [7.2, 5.83, 38.47], [5.31, 4.03, 35.47], [5.32, 1.96, 35.47], [7.19, 2.99, 33.96], [7.19, 5.63, 33.09], [5.32, 2.98, 32.15], [5.32, 5.64, 31.26], [7.19, 1.41, 29.81], [7.2, 4.64, 29.71], [1.56, 6.48, 52.86], [1.57, 9.71, 52.87], [3.44, 0.14, 51.36], [3.44, 8.1, 50.49], [1.57, 0.14, 49.56], [1.57, 8.09, 48.69], [3.44, 9.13, 47.19], [3.45, 7.06, 47.18], [1.56, 10.57, 44.17], [1.57, 8.49, 44.17], [3.44, 9.52, 42.67], [3.44, 6.87, 41.79], [1.57, 9.52, 40.86], [1.57, 6.86, 39.99], [3.44, 7.91, 38.49], [3.45, 0.52, 38.47], [1.56, 9.34, 35.47], [1.57, 7.26, 35.47], [3.44, 8.3, 33.96], [3.44, 0.36, 33.11], [1.56, 8.3, 32.16], [1.56, 0.37, 31.31], [3.44, 6.66, 29.73], [3.42, 9.85, 29.94], [1.56, 1.18, 52.86], [1.57, 4.41, 52.87], [3.44, 5.45, 51.36], [3.44, 2.79, 50.49], [1.57, 5.44, 49.56], [1.57, 2.79, 48.69], [3.44, 3.83, 47.19], [3.45, 1.75, 47.18], [1.56, 5.26, 44.17], [1.57, 3.18, 44.17], [3.44, 4.22, 42.67], [3.44, 1.56, 41.79], [1.57, 4.22, 40.86], [1.57, 1.56, 39.99], [3.44, 2.6, 38.49], [3.45, 5.83, 38.47], [1.56, 4.03, 35.47], [1.57, 1.96, 35.47], [3.44, 2.99, 33.96], [3.44, 5.65, 33.08], [1.57, 2.99, 32.15], [1.56, 5.65, 31.26], [3.46, 1.31, 29.71], [3.44, 4.58, 29.77]], "largest_force_eV_per_A": 0.061}, "notes_on_the_results": {"warnings": ["Bi₂Sn₂O₇'s bare levels, and so the dipole, are those of its partly filled plane, and may be far from a real surface's. So may the line-up, where the crystals hardly bond.", "In the slab of HfS₃, the elements' potentials have shifted from the bulk's by amounts that differ by 0.38 eV, and their mean places its edges.", "The comparison with measurements had no search of the whole zone, and took every spin–orbit shift from r²SCAN, so it doesn't test how the edges of Bi₂Sn₂O₇ are found here."]}, "run_times": ["structure search with the learned potential PET-MAD and D3 (206 atoms): 566 s on 16 vCPUs (Intel Xeon).", "r²SCAN+rVV10 potentials and edges of a bulk crystal in our DFT code, 2 runs (8 to 22 atoms): 7 to 18 s each on 16 vCPUs (AMD EPYC, Intel Xeon).", "HSE06 band edges of a bulk crystal in our DFT code (22 atoms): 12 s on 60 vCPUs (AMD EPYC).", "HSE06 band edges of a bulk crystal in our DFT code (8 atoms): 13 s on 16 vCPUs (Intel Xeon).", "r²SCAN+rVV10 relaxation of a slab in our DFT code, 3 runs (96 to 206 atoms): 93 to 610 s each on 16 vCPUs (AMD EPYC, Intel Xeon).", "r²SCAN+rVV10 single point of a slab in our DFT code, 3 runs (96 to 206 atoms): 68 to 459 s each on 16 vCPUs (AMD EPYC, Intel Xeon).", "HSE06 band edges of Bi₂Sn₂O₇, at listed points and over the zone, in our DFT code (22 atoms): 24 s on 16 vCPUs (AMD EPYC).", "HSE06 band edges of Bi₂Sn₂O₇ over the zone, without and with spin–orbit coupling, each started from r²SCAN, in our DFT code (22 atoms): 488 s on 16 vCPUs (Intel Xeon).", "HSE06 band edges of HfS₃, at listed points and over the zone, in our DFT code (8 atoms): 8 s on 16 vCPUs (AMD EPYC)."]}